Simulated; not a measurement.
{"property": "how strain changes a point defect's energies", "host": "wurtzite GaN", "formula": "GaN", "defect": "In on a site of Ga paired with an interstitial F", "symbol": "In_Ga–F_i", "method": "Plane-wave PAW DFT, in a supercell of 156 sites with one k-point away from Γ, Gaussian smearing of 0.01 eV and no symmetry, at 0 K and without vibrations, dispersion or spin–orbit coupling. Each charge starts from its own lowest site, structure and spin, which a search of many sites, rebonded shapes and random moves had found in r²SCAN and HSE06, without strain and with an older build. HSE06 relaxed the atoms to 0.005 eV/Å without strain, and to 0.01 at each strain of the series. DD-r²SCAN and r²SCAN each moved the atoms again, without strain. Each method has its own lattice and elastic constants, and its cutoff's middle is 510 eV in HSE06, 570 eV in DD-r²SCAN and 570 eV in r²SCAN. DD-r²SCAN is a dielectric-dependent global hybrid on r²SCAN, whose 18.4% of exact exchange is the inverse of r²SCAN's optical permittivity. G₀W₀ gives only the slope of the host's gap, on r²SCAN's orbitals and lattice and among 6×6×2 k-points, and warned that its gap or screening isn't converged. Each relaxed cell was searched for lower electronic states. A strained one starts from the unstrained structure and magnetic order, so another form may come lower under strain. Dipoles come from the stress less the perfect supercell's, averaged over the defect's own symmetry. Charged formation energies have Kumagai and Oba's correction, with r²SCAN's static permittivity and its slope in the strain. Their dipoles take the band edge's own slope, in place of the program's estimated offset.", "known_error": "Against measurements, and as a share of their mean size, HSE06 missed the volumes of 12 dopants in Si, Ge, GaAs and diamond by 20% on average, the pressure shifts of 16 levels in Si, Ge, GaAs and InP by 19%, and the traceless dipoles of 6 defects in Si and diamond by 26%, with every clear sign right. Most of those levels' shifts are largely the band's own. No other host was checked, and so no oxide or nitride.", "definitions": "Strain and stress are positive in tension. The conventional cell's a lies along x and its b in the plane of x and y, and tensors are listed as xx, yy, zz, yz, xz and xy. The elastic dipole is minus the formation energy's slope in the strain, with the atoms' chemical potentials fixed. The relaxation volume is that energy's slope in the pressure, where 1 Å³ is 6.24 meV/GPa. It's the crystal's change of volume at a fixed number of sites. An atom's listed neighbours are only its nearest, and may leave out bonds that are over about a tenth longer. A charged defect's values depend on where its electrons go, and have the Fermi level tied to the valence band's top unless they name the conduction band. Where a strain splits either edge, dipoles and slopes take its mean, while the series takes the highest valence state and the lowest conduction one. Under biaxial strain the crystal is a film on the named plane with a free face, and under uniaxial stress a bar along the named direction with free sides, both by linear elasticity. Slopes are for the printed orientation under each equivalent plane or direction. The series takes at each sign the one that lowers the energy most, as if the defect could turn. The values hold only for the printed form and its copies under the host's symmetry. Any form on an unlike site or along an unlike bond (basal instead of along c, or the reverse) wasn't strained, though it can lie close in energy and have slopes of the other sign.", "notes": ["By the search it can also take the charge +1, at which it wasn't strained."], "host_crystal": {"space_group": "P6_3mc", "a_b_c_Å": {"HSE06": [3.185, 3.185, 5.178], "DD-r²SCAN": [3.171, 3.171, 5.157], "r²SCAN": [3.184, 3.184, 5.184]}, "volume_per_atom_Å3": {"HSE06": 11.37, "DD-r²SCAN": 11.23, "r²SCAN": 11.38}, "bulk_modulus_GPa": {"HSE06": 199, "DD-r²SCAN": 209, "r²SCAN": 196}, "elastic_constants_in_HSE06_GPa": {"C11": 368, "C12": 134, "C13": 96, "C33": 402, "C44": 101, "C66": 117}, "band_gap_eV": {"HSE06": 3.22, "DD-r²SCAN": 3.81, "r²SCAN": 2.37}, "gap_under_pressure_meV_per_GPa": {"HSE06": 38.6, "DD-r²SCAN": 37.6, "r²SCAN": 35.7, "G₀W₀": 46.2}, "dipole_to_add_per_unit_charge_for_the_conduction_band_in_HSE06_eV": [5.9, 5.9, 11.2, 0.0, 0.0, 0.0]}, "states": [{"charge": -1, "net_spin_μB": 0, "structure_in_HSE06": {"point_group_within_0.1_Å": "m", "in_words": "One F lies between the sites, with 3 Ga at 2.00 to 2.01 Å and 3 N at 2.32 to 2.33 Å. One In has 4 N at 2.12 to 2.13 Å and 1 F at 2.48 Å, and lies on a site of Ga, which in the perfect crystal has 4 neighbours at a mean 1.95 Å.", "nearest_atoms_Å": ["F -0.77 -0.44 -0.87", "In 0.77 0.44 0.87", "Ga 0.78 -1.40 -1.69", "Ga -0.82 1.38 -1.69", "Ga -2.36 -1.36 -1.67", "N 0.89 -1.60 0.29", "N 2.51 1.45 0.22", "N -0.94 1.57 0.29", "N 0.79 0.46 3.00", "N -2.48 -1.43 0.34"]}, "Bader_charges_and_volumes_in_HSE06": "F -0.87 e and 8.1 Å³; In +1.61 e and 13.4 Å³; the perfect host's Ga +1.69 e and 9.1 Å³; the perfect host's N -1.69 e and 13.7 Å³", "elastic_dipole_eV": {"HSE06": [18.0, 18.4, 19.6, -0.3, -0.5, -0.4], "DD-r²SCAN": [18.5, 19.1, 20.3, -0.3, -0.5, -0.5], "r²SCAN": [17.7, 18.3, 19.6, -0.3, -0.5, -0.5]}, "relaxation_volume_Å3": {"HSE06": 15.0, "DD-r²SCAN": 14.8, "r²SCAN": 15.1}, "relaxation_volume_with_the_Fermi_level_at_the_conduction_band_Å3": {"HSE06": 8.8, "DD-r²SCAN": 8.8, "r²SCAN": 9.4}, "slopes_of_the_formation_energy": {"meV_per_%_of_biaxial_strain": {"(0 0 1)": {"HSE06": -270, "DD-r²SCAN": -278, "r²SCAN": -268}}, "meV_per_%_of_strain_under_uniaxial_stress": {"[1 0 0], [1 1 0]": {"HSE06": -89, "DD-r²SCAN": -90, "r²SCAN": -87}, "[0 1 0]": {"HSE06": -98, "DD-r²SCAN": -101, "r²SCAN": -98}}}}], "agreement_of_the_methods": "Each of the defect's volumes and slopes has 3 methods. Of the 5 that aren't close to zero, they agree on every sign, and their range is a median 4% of the largest size.", "series_in_HSE06": {"hydrostatic_pressure": {"volume_change_%": [-1.5, 0.0, 1.5], "pressure_GPa": [3.09, 0.0, -2.88], "band_gap_eV": [3.341, 3.225, 3.11], "charge_-1": {"change_in_formation_energy_meV": [285, 0, -275], "mean_distance_from_F_to_its_3_nearest_Ga_Å": [1.996, 2.0, 2.005], "mean_distance_from_In_to_its_4_nearest_N_Å": [2.116, 2.124, 2.133]}}, "biaxial_strain_on_(0 0 1)": {"strain_%": [-2.0, -1.0, 0.0, 1.0, 2.0], "stress_GPa": [-9.77, -4.71, 0.0, 4.37, 8.4], "volume_change_per_unit_strain": 1.52, "band_gap_eV": [3.321, 3.282, 3.225, 3.094, 2.944], "rise_of_the_valence_top_beyond_its_mean_slope_meV": [15, 4, 0, 62, 137], "charge_-1": {"change_in_formation_energy_meV": [543, 271, 0, -328, -659], "mean_distance_from_F_to_its_3_nearest_Ga_Å": [1.973, 1.987, 2.0, 2.014, 2.027], "mean_distance_from_In_to_its_4_nearest_N_Å": [2.104, 2.114, 2.124, 2.135, 2.146]}}, "uniaxial_stress_along_[1 0 0]_unless_another_is_named": {"strain_%": [-1.0, 0.0, 1.0], "stress_GPa": [-3.15, 0.0, 3.02], "volume_change_per_unit_strain": 0.52, "band_gap_eV": [3.206, 3.225, 3.166], "rise_of_the_valence_top_beyond_its_mean_slope_meV": [39, 0, 36], "charge_-1": {"direction": ["[1 0 0]", null, "[0 1 0]"], "change_in_formation_energy_meV": [51, 0, -132], "mean_distance_from_F_to_its_3_nearest_Ga_Å": [1.996, 2.0, 2.006], "mean_distance_from_In_to_its_4_nearest_N_Å": [2.121, 2.124, 2.129]}}}, "run_times": ["HSE06 relaxation and search for lower states of the perfect supercell, in the DFT code (156 atoms): 30 s on one H200.", "HSE06 relaxation and search for lower states, in the DFT code (157 atoms): 42 s on one H100.", "HSE06 relaxations and searches for lower states under strain of the perfect supercell, in the DFT code, 4 runs (156 atoms): 46 to 88 s each on one H200.", "HSE06 relaxations and searches for lower states under strain, in the DFT code (157 atoms): 180 s on one H100.", "DD-r²SCAN relaxation and search for lower states of the perfect supercell, in the DFT code (156 atoms): 40 s on one H200.", "DD-r²SCAN relaxation and search for lower states, in the DFT code (157 atoms): 40 s on one H100.", "r²SCAN relaxation and search for lower states of the perfect supercell, in the DFT code (156 atoms): 181 s on 8 vCPUs (AMD EPYC).", "r²SCAN relaxation and search for lower states, in the DFT code (157 atoms): 207 s on 8 vCPUs (AMD EPYC 9755)."]}